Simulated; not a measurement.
{"property": "how strain changes a point defect's energies", "host": "silicon", "formula": "Si", "defect": "Al on a site of Si paired with S on a site of Si", "symbol": "Al_Si–S_Si", "method": "Plane-wave PAW DFT, in a supercell of 256 sites with one k-point away from Γ, Gaussian smearing of 0.01 eV and no symmetry, at 0 K and without vibrations, dispersion or spin–orbit coupling. Each charge starts from its own lowest site, structure and spin, which a search of many sites, rebonded shapes and random moves had found in r²SCAN and HSE06, without strain and with an older build. HSE06 relaxed the atoms to 0.005 eV/Å without strain, and to 0.01 at each strain of the series. DD-r²SCAN and r²SCAN each moved the atoms again, without strain. Each method has its own lattice and elastic constants, and its cutoff's middle is 390 eV in HSE06, 450 eV in DD-r²SCAN and 450 eV in r²SCAN. DD-r²SCAN is a dielectric-dependent global hybrid on r²SCAN, whose 8.5% of exact exchange is the inverse of r²SCAN's optical permittivity. G₀W₀ gives only the slope of the host's gap, on r²SCAN's orbitals and lattice and among 6×6×6 k-points, and warned that its gap or screening isn't converged. Each relaxed cell was searched for lower electronic states, with an open shell's net spin held. A strained one starts from the unstrained structure and magnetic order, so another form may come lower under strain. Dipoles come from the stress less the perfect supercell's, averaged over the defect's own symmetry. Charged formation energies have Kumagai and Oba's correction, with r²SCAN's static permittivity and its slope in the strain. Their dipoles take the band edge's own slope, in place of the program's estimated offset.", "known_error": "Against measurements, and as a share of their mean size, HSE06 missed the volumes of 12 dopants in Si, Ge, GaAs and diamond by 20% on average, the pressure shifts of 16 levels in Si, Ge, GaAs and InP by 19%, and the traceless dipoles of 6 defects in Si and diamond by 26%, with every clear sign right. Most of those levels' shifts are largely the band's own. No other host was checked, and so no oxide or nitride.", "definitions": "Strain and stress are positive in tension. The conventional cell's a lies along x and its b in the plane of x and y, and tensors are listed as xx, yy, zz, yz, xz and xy. The elastic dipole is minus the formation energy's slope in the strain, with the atoms' chemical potentials fixed. The relaxation volume is that energy's slope in the pressure, where 1 Å³ is 6.24 meV/GPa. It's the crystal's change of volume at a fixed number of sites. An atom's listed neighbours are only its nearest, and may leave out bonds that are over about a tenth longer. A charged defect's values depend on where its electrons go, and have the Fermi level tied to the valence band's top unless they name the conduction band. Where a strain splits either edge, dipoles and slopes take its mean, while the series takes the highest valence state and the lowest conduction one. Under biaxial strain the crystal is a film on the named plane with a free face, and under uniaxial stress a bar along the named direction with free sides, both by linear elasticity. Slopes are for the printed orientation under each equivalent plane or direction. The series takes at each sign the one that lowers the energy most, as if the defect could turn. Each charge is oriented and turned by itself, so the difference of two charges' printed slopes needn't be a level's.", "notes": [], "host_crystal": {"space_group": "Fd-3m", "a_b_c_Å": {"HSE06": [5.439, 5.439, 5.439], "DD-r²SCAN": [5.438, 5.438, 5.438], "r²SCAN": [5.444, 5.444, 5.444]}, "volume_per_atom_Å3": {"HSE06": 20.11, "DD-r²SCAN": 20.1, "r²SCAN": 20.17}, "bulk_modulus_GPa": {"HSE06": 98, "DD-r²SCAN": 99, "r²SCAN": 97}, "elastic_constants_in_HSE06_GPa": {"C11": 169, "C12": 63, "C44": 81}, "band_gap_eV": {"HSE06": 1.14, "DD-r²SCAN": 1.13, "r²SCAN": 0.77}, "gap_under_pressure_meV_per_GPa": {"HSE06": -17.8, "DD-r²SCAN": -17.0, "r²SCAN": -17.7, "G₀W₀": -15.4}, "dipole_to_add_per_unit_charge_for_the_conduction_band_in_HSE06_eV": [-1.7, -1.7, -1.7, 0.0, 0.0, 0.0]}, "states": [{"charge": 1, "net_spin_μB": 0, "structure_in_HSE06": {"point_group_within_0.04_Å": "3m", "in_words": "One S has 3 Si at 2.38 Å and 1 Al at 2.50 Å, and lies on a site of Si, which in the perfect crystal has 4 neighbours at a mean 2.35 Å. One Al has 3 Si at 2.41 Å and 1 S at 2.50 Å, and lies on a site of Si, which in the perfect crystal has 4 neighbours at a mean 2.35 Å.", "nearest_atoms_Å": ["Al -0.72 0.72 0.72", "S 0.72 -0.72 -0.72", "Si -0.72 -2.06 -2.06", "Si 2.06 0.72 -2.06", "Si 2.06 -2.06 0.72", "Si 0.72 2.09 2.09", "Si -2.09 -0.72 2.09", "Si -2.09 2.09 -0.72"]}, "Bader_charges_and_volumes_in_HSE06": "S -1.40 e and 27.2 Å³; Al +1.95 e and 8.0 Å³", "elastic_dipole_eV": {"HSE06": [2.2, 2.2, 2.2, -0.3, 0.3, 0.3], "DD-r²SCAN": [2.2, 2.2, 2.2, -0.3, 0.3, 0.3], "r²SCAN": [2.3, 2.3, 2.3, -0.3, 0.3, 0.3]}, "relaxation_volume_Å3": {"HSE06": 3.6, "DD-r²SCAN": 3.6, "r²SCAN": 3.8}, "relaxation_volume_with_the_Fermi_level_at_the_conduction_band_Å3": {"HSE06": 0.7, "DD-r²SCAN": 0.9, "r²SCAN": 1.0}, "slopes_of_the_formation_energy": {"meV_per_%_of_biaxial_strain": {"(0 0 1), (0 1 0), (1 0 0)": {"HSE06": -28, "DD-r²SCAN": -28, "r²SCAN": -29}}, "meV_per_%_of_strain_under_uniaxial_stress": {"[1 1 0], [1 0 1], [0 1 -1]": {"HSE06": -16, "DD-r²SCAN": -17, "r²SCAN": -17}, "[1 -1 0], [1 0 -1], [0 1 1]": {"HSE06": -10, "DD-r²SCAN": -10, "r²SCAN": -10}}}}, {"charge": 0, "net_spin_μB": 1, "structure_in_HSE06": {"point_group_within_0.04_Å": "m", "in_words": "One Al has 3 Si at 2.41 to 2.42 Å and 1 S at 2.42 Å, and lies on a site of Si, which in the perfect crystal has 4 neighbours at a mean 2.35 Å. One S has 2 Si at 2.29 Å and 1 Al at 2.42 Å, and lies 0.20 Å from a site of Si, which in the perfect crystal has 4 neighbours at a mean 2.35 Å. The largest moments, in μB, are 0.33 on Si.", "nearest_atoms_Å": ["Al -0.67 0.67 0.75", "S 0.67 -0.67 -0.75", "Si 2.02 0.71 -1.99", "Si -0.71 -2.02 -1.99", "Si -2.07 2.07 -0.62", "Si -2.03 -0.74 2.17", "Si 0.74 2.03 2.17", "Si 2.19 -2.19 0.99"]}, "Bader_charges_and_volumes_in_HSE06": "Al +1.98 e and 7.7 Å³; S -1.39 e and 27.4 Å³", "elastic_dipole_eV": {"HSE06": [2.3, 2.3, 4.3, -3.4, 3.4, -1.6], "DD-r²SCAN": [2.5, 2.5, 4.6, -3.5, 3.5, -1.7], "r²SCAN": [2.1, 2.1, 3.8, -3.1, 3.1, -1.1]}, "relaxation_volume_Å3": {"HSE06": 4.9, "DD-r²SCAN": 5.2, "r²SCAN": 4.4}, "slopes_of_the_formation_energy": {"meV_per_%_of_biaxial_strain": {"(0 0 1)": {"HSE06": -14, "DD-r²SCAN": -17, "r²SCAN": -13}, "(0 1 0), (1 0 0)": {"HSE06": -49, "DD-r²SCAN": -53, "r²SCAN": -44}}, "meV_per_%_of_strain_under_uniaxial_stress": {"[1 1 0]": {"HSE06": 10, "DD-r²SCAN": 11, "r²SCAN": 5}, "[1 -1 0]": {"HSE06": -24, "DD-r²SCAN": -26, "r²SCAN": -18}, "[1 0 -1], [0 1 1]": {"HSE06": 13, "DD-r²SCAN": 13, "r²SCAN": 13}, "[1 0 1], [0 1 -1]": {"HSE06": -59, "DD-r²SCAN": -62, "r²SCAN": -54}}}}], "levels": [{"transition": "(+1/0)", "above_the_valence_band_eV": {"HSE06": 0.9, "DD-r²SCAN": 0.79, "r²SCAN": 0.57}, "growth_of_its_distance_from_the_valence_band_meV_per_GPa": {"HSE06": 8, "DD-r²SCAN": 10, "r²SCAN": 4}, "growth_of_its_distance_from_the_conduction_band_meV_per_GPa": {"HSE06": -26, "DD-r²SCAN": -27, "r²SCAN": -22}}], "agreement_of_the_methods": "Each of the defect's volumes and slopes has 3 methods. Of the 14 that aren't close to zero, they agree on every sign, and their range is a median 16% of the largest size. They agree on the order of the charges' volumes.", "series_in_HSE06": {"hydrostatic_pressure": {"volume_change_%": [-1.5, 0.0, 1.5], "pressure_GPa": [1.52, 0.0, -1.42], "band_gap_eV": [1.109, 1.136, 1.162], "charge_+1": {"change_in_formation_energy_meV": [32, 0, -34], "the_same_at_the_conduction_band_meV": [5, 0, -8], "mean_distance_from_S_to_its_3_nearest_Si_Å": [2.361, 2.376, 2.391], "mean_distance_from_Al_to_its_3_nearest_Si_Å": [2.402, 2.413, 2.424]}, "charge_0": {"change_in_formation_energy_meV": [30, 0, -48], "mean_distance_from_Al_to_its_3_nearest_Si_Å": [2.406, 2.417, 2.429], "mean_distance_from_S_to_its_2_nearest_Si_Å": [2.394, 2.292, 2.294]}, "(+1/0)_above_the_valence_band_eV": [0.897, 0.899, 0.885]}, "biaxial_strain_on_(0 0 1)_unless_another_is_named": {"strain_%": [-2.0, -1.0, 0.0, 1.0, 2.0], "stress_GPa": [-3.92, -1.9, 0.0, 1.8, 3.49], "volume_change_per_unit_strain": 1.26, "band_gap_eV": [0.89, 1.015, 1.136, 0.965, 0.799], "rise_of_the_valence_top_beyond_its_mean_slope_meV": [97, 46, 0, 86, 169], "what_spin–orbit_coupling_would_add_to_that_rise_meV": [0, 0, 0, -14, -16], "charge_+1": {"change_in_formation_energy_meV": [134, 69, 0, 54, 97], "the_same_at_the_conduction_band_meV": [-112, -52, 0, -117, -240], "mean_distance_from_S_to_its_3_nearest_Si_Å": [2.351, 2.363, 2.376, 2.389, 2.402], "mean_distance_from_Al_to_its_3_nearest_Si_Å": [2.395, 2.403, 2.413, 2.422, 2.432]}, "charge_0": {"plane": ["(0 0 1)", "(0 0 1)", null, "(0 1 0)", "(0 1 0)"], "change_in_formation_energy_meV": [-11, 4, 0, -60, -138], "mean_distance_from_Al_to_its_3_nearest_Si_Å": [2.4, 2.409, 2.417, 2.428, 2.438], "mean_distance_from_S_to_its_2_nearest_Si_Å": [2.288, 2.289, 2.292, 2.292, 2.292]}, "(+1/0)_above_the_valence_band_eV": [0.753, 0.834, 0.899, 0.785, 0.665]}, "uniaxial_stress_along_[1 1 0]_unless_another_is_named": {"strain_%": [-1.0, 0.0, 1.0], "stress_GPa": [-1.76, 0.0, 1.7], "volume_change_per_unit_strain": 0.59, "band_gap_eV": [1.027, 1.136, 1.048], "rise_of_the_valence_top_beyond_its_mean_slope_meV": [74, 0, 40], "what_spin–orbit_coupling_would_add_to_that_rise_meV": [-13, 0, -5], "charge_+1": {"direction": ["[1 -1 0]", null, "[1 1 0]"], "change_in_formation_energy_meV": [82, 0, 22], "the_same_at_the_conduction_band_meV": [-27, 0, -66], "mean_distance_from_S_to_its_3_nearest_Si_Å": [2.373, 2.376, 2.385], "mean_distance_from_Al_to_its_3_nearest_Si_Å": [2.41, 2.413, 2.419]}, "charge_0": {"direction": ["[1 0 -1]", null, "[1 0 1]"], "change_in_formation_energy_meV": [-15, 0, -67], "mean_distance_from_Al_to_its_3_nearest_Si_Å": [2.415, 2.417, 2.424], "mean_distance_from_S_to_its_2_nearest_Si_Å": [2.289, 2.292, 2.288]}, "(+1/0)_above_the_valence_band_eV": [0.802, 0.899, 0.81]}}, "run_times": ["HSE06 relaxation and search for lower states of the perfect supercell, in the DFT code (256 atoms): 30 s on one H200.", "HSE06 relaxation and search for lower states, in the DFT code, 2 runs (256 atoms): 37 to 41 s each on one H100.", "HSE06 relaxations and searches for lower states under strain of the perfect supercell, in the DFT code, 3 runs (256 atoms): 59 to 105 s each on one H100.", "HSE06 relaxations and searches for lower states under strain of the perfect supercell, in the DFT code, 4 runs (256 atoms): 56 to 65 s each on one H200.", "HSE06 relaxations and searches for lower states under strain, in the DFT code, 2 runs (256 atoms): 242 to 289 s each on one H100.", "DD-r²SCAN relaxation and search for lower states of the perfect supercell, in the DFT code (256 atoms): 47 s on one H200.", "DD-r²SCAN relaxation and search for lower states, in the DFT code, 2 runs (256 atoms): 49 to 51 s each on one H100.", "r²SCAN relaxation and search for lower states of the perfect supercell, in the DFT code (256 atoms): 158 s on 16 vCPUs (AMD EPYC).", "r²SCAN relaxation and search for lower states, in the DFT code, 2 runs (256 atoms): 251 to 559 s each on 16 vCPUs (AMD EPYC 9755)."]}